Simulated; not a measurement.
{"title": "Ordered monolayers of R–PO(OH)₂ (R = octadecyl) on bare Cu(100)", "method": "Plane-wave PAW DFT in VASP 6.6.1, at 0 K with no vibrations. rev-vdW-DF2 relaxed the structures, and r²SCAN+rVV10, optB88-vdW and BEEF-vdW are single points on those. The three vdW-DFs use VASP's recommended PAW datasets at 500 eV, and r²SCAN+rVV10 harder ones at 600 eV. The single points have real-space projectors, a dipole correction and on a metal a finer mesh of k-points than the relaxations. Smearing is Gaussian, of 0.15 eV on a metal and otherwise 0.03, and energies are extrapolated to none. At each density, rigid molecules with extended chains were packed from random starts, the learned potential PET-MAD-S with D3 relaxed and varied the best of those, and DFT relaxed the lowest few. The free molecule is the lowest of up to four conformers, with its chain extended. A second search on the potential began from the lowest arrangements of the heads and their protons that it had found with ethyl tails.", "known_errors": "This kind of calculation missed our marks against measured monolayers, each of which was compared at its measured density, or else at the one with the lowest energy per molecule. For 33 layers the change of work function was off by 0.5 to 0.6 eV (69 to 87%, by the functional), mostly too negative, which is about as poor as guessing one value. Only 8 of those were measured from a clean face, and there rev-vdW-DF2 was off by 0.4 eV (56%). The tilts of 22 were off by 23° (109%), mostly too large. The thicknesses of 13 were off by 18%, and the densities of 18 by 19%, both mostly too small. The energies are unchecked. A second, harder search of 55 random layers found a packing over 0.1 eV lower for 3 of them, by up to 0.3 eV (16%). It moved their changes of work function, which depend strongly on the packing, by about 0.14 eV (12%) on average, and by up to 1.6 eV. Finer k-points moved 16 layers' energies by at most 0.02 eV (0.3% on average). The layer is a perfect crystal with at most three molecules in its cell, on a flat face. So small a cell can space the heads unevenly, which overstates a layer's crowding. A real layer has disordered chains, domains and pinholes, and may rebuild the face, as thiolates do on Cu, Ag and Au by binding adatoms. The search started from the stated form of the head, with acidic protons free to move, so another form may be lower. No barrier to forming the layer, or to its falling apart, was calculated. The energies leave out the entropy that a gas loses on binding, and any solvent, so they don't by themselves say which density forms. ", "face": {"name": "bare Cu(100)", "made": "The slab was cut from the bulk crystal, with 4 atomic layers. The lowest 2 are held at the bulk's places. It keeps the lattice constants of r²SCAN+rVV10, and was relaxed again in each layer's own cell."}, "molecule": {"formula": "C₁₈H₃₉O₃P", "smiles": "OP(=O)(O)CCCCCCCCCCCCCCCCCC", "R": "octadecyl"}, "equation": "R–PO(OH)₂ → RPO₃H* + ½ H₂", "notation": "* marks what is on the face, and a negative energy is downhill from the clean face and the gas. A tilt is from the face's normal, and the thickness runs from the clean face's highest atom to each molecule's highest, both other than H, and is averaged over the cell's molecules. The change of work function is that of the vacuum level over the face, against that under the slab.", "layers": [{"molecules_per_nm²": 5.26, "area_per_molecule_Å²": 19.0, "molecules_in_the_cell": 2, "k_points": "8×6", "energy_of_the_equation_per_molecule_eV": {"rev-vdW-DF2": -3.18, "r²SCAN+rVV10": -3.52, "optB88-vdW": -3.96, "BEEF-vdW": -2.25}, "energy_per_area_in_rev-vdW-DF2_eV_per_nm²": -16.7, "change_of_work_function_eV": {"rev-vdW-DF2": -0.88, "r²SCAN+rVV10": -0.89, "optB88-vdW": -0.85, "BEEF-vdW": -0.7}, "work_function_of_the_clean_slab_eV": {"rev-vdW-DF2": 4.82, "r²SCAN+rVV10": 4.66, "optB88-vdW": 4.83, "BEEF-vdW": 4.74}, "tilt_of_each_tail_degrees": [26, 26], "thickness_Å": 23.9, "gauche_bonds_within_the_cell's_tails": 0, "each_molecule's_bonds_to_the_face_Å": ["O–Cu 1.94", "O–Cu 2.04, O–Cu 2.04, O–Cu 2.07, O–Cu 2.07"], "packings_relaxed_with_the_potential": 234, "DFT's_other_packings_above_it_eV_per_molecule": [0.12, 0.17, 0.24], "doubts": ["Some of these results are doubtful; see the notes after them."], "notes_on_the_results": {"doubts": ["A proton has passed between the cell's heads, which hold 0 and 2 acidic H, so the equation gives only their average form."]}}, {"molecules_per_nm²": 4.51, "area_per_molecule_Å²": 22.2, "molecules_in_the_cell": 2, "k_points": "5×7", "energy_of_the_equation_per_molecule_eV": {"rev-vdW-DF2": -3.2, "r²SCAN+rVV10": -3.55, "optB88-vdW": -3.99, "BEEF-vdW": -2.43}, "energy_per_area_in_rev-vdW-DF2_eV_per_nm²": -14.4, "change_of_work_function_eV": {"rev-vdW-DF2": -0.85, "r²SCAN+rVV10": -0.86, "optB88-vdW": -0.81, "BEEF-vdW": -0.67}, "work_function_of_the_clean_slab_eV": {"rev-vdW-DF2": 4.81, "r²SCAN+rVV10": 4.65, "optB88-vdW": 4.83, "BEEF-vdW": 4.73}, "tilt_of_each_tail_degrees": [39, 39], "thickness_Å": 21.1, "gauche_bonds_within_the_cell's_tails": 0, "each_molecule's_bonds_to_the_face_Å": ["O–Cu 2.07, O–Cu 2.07, O–Cu 2.11", "O–Cu 1.96, O–Cu 2.05"], "packings_relaxed_with_the_potential": 240, "DFT's_other_packings_above_it_eV_per_molecule": [0.05, 0.11, 0.2]}, {"molecules_per_nm²": 3.94, "area_per_molecule_Å²": 25.4, "molecules_in_the_cell": 1, "k_points": "8×8", "energy_of_the_equation_per_molecule_eV": {"rev-vdW-DF2": -3.06, "r²SCAN+rVV10": -3.41, "optB88-vdW": -3.83, "BEEF-vdW": -2.26}, "energy_per_area_in_rev-vdW-DF2_eV_per_nm²": -12.1, "change_of_work_function_eV": {"rev-vdW-DF2": -1.45, "r²SCAN+rVV10": -1.47, "optB88-vdW": -1.45, "BEEF-vdW": -1.28}, "work_function_of_the_clean_slab_eV": {"rev-vdW-DF2": 4.86, "r²SCAN+rVV10": 4.7, "optB88-vdW": 4.88, "BEEF-vdW": 4.77}, "tilt_of_each_tail_degrees": [48], "thickness_Å": 18.5, "gauche_bonds_within_the_cell's_tails": 0, "each_molecule's_bonds_to_the_face_Å": ["O–Cu 2.03, O–Cu 2.15, O–Cu 2.18"], "packings_relaxed_with_the_potential": 240, "DFT's_other_packings_above_it_eV_per_molecule": [0.09, 0.11]}], "between_the_densities": {"molecules_per_nm²_with_the_lowest_energy_per_molecule": {"rev-vdW-DF2": 4.51, "r²SCAN+rVV10": 4.51, "optB88-vdW": 4.51, "BEEF-vdW": 4.51}, "one_density_is_within_0.05_eV_of_the_lowest_in_every_method": true, "energy_of_each_added_molecule_eV": {"from 3.94 to 4.51 per nm²": {"rev-vdW-DF2": -4.2, "r²SCAN+rVV10": -4.5, "optB88-vdW": -5.1, "BEEF-vdW": -3.7}, "from 4.51 to 5.26 per nm²": {"rev-vdW-DF2": -3.0, "r²SCAN+rVV10": -3.4, "optB88-vdW": -3.8, "BEEF-vdW": -1.2}}, "note": "An added molecule's energy is a small difference between two layers, which magnifies their errors several times."}, "structure_of_one_layer": {"molecules_per_nm²": 4.51, "cell_Å": [[-7.552, 2.518, 0.0], [-2.518, -5.035, 0.0], [0.0, 0.0, 48.0]], "atoms_Å": ["Cu -6.29 -1.26 1.00 held", "Cu -5.04 0.00 2.78 held", "Cu -3.78 1.24 4.66", "Cu -5.03 -2.53 6.38", "Cu -6.29 1.26 1.00 held", "Cu -7.55 -2.52 2.78 held", "Cu -6.30 -1.26 4.61", "Cu -5.07 -0.01 6.48", "Cu -3.78 -1.26 1.00 held", "Cu -2.52 0.00 2.78 held", "Cu -3.77 -3.78 4.66", "Cu -2.50 -2.52 6.45", "Cu -3.78 1.26 1.00 held", "Cu -5.04 -2.52 2.78 held", "Cu -3.77 -1.25 4.62", "Cu -2.52 0.03 6.47", "Cu -1.26 -1.26 1.00 held", "Cu 0.00 0.00 2.78 held", "Cu -8.83 -1.27 4.64", "Cu -7.56 0.01 6.35", "Cu -3.78 -3.78 1.00 held", "Cu -2.52 -2.52 2.78 held", "Cu -1.25 -1.24 4.63", "Cu -0.01 0.00 6.51", "Cu -8.81 -1.26 1.00 held", "Cu -7.55 0.00 2.78 held", "Cu -6.28 1.27 4.66", "Cu -7.52 -2.51 6.48", "O -7.55 -5.85 8.39", "P -6.26 -6.37 9.07", "O -5.04 -6.33 8.12", "O -6.47 -7.85 9.59", "C -5.97 -5.34 10.52", "C -4.82 -5.78 11.43", "C -4.56 -4.75 12.54", "C -3.48 -5.17 13.54", "C -3.16 -4.07 14.55", "C -2.07 -4.45 15.55", "C -1.74 -3.33 16.54", "C -0.63 -3.70 17.54", "C -0.32 -2.58 18.53", "C 0.80 -2.94 19.52", "C 1.11 -1.83 20.52", "C 2.22 -2.18 21.51", "C 2.51 -1.07 22.51", "C 3.62 -1.41 23.51", "C 3.90 -0.29 24.51", "C 4.99 -0.62 25.53", "C 5.26 0.52 26.51", "C 6.34 0.20 27.54", "H -5.89 -8.58 9.14", "H -5.79 -4.32 10.12", "H -6.92 -5.30 11.08", "H -5.05 -6.76 11.88", "H -3.90 -5.92 10.83", "H -4.28 -3.79 12.07", "H -5.51 -4.56 13.08", "H -3.81 -6.08 14.07", "H -2.56 -5.45 13.00", "H -2.85 -3.15 14.00", "H -4.08 -3.79 15.10", "H -2.38 -5.35 16.11", "H -1.15 -4.73 15.00", "H -2.65 -3.05 17.10", "H -1.44 -2.42 15.98", "H 0.29 -3.97 16.98", "H -0.93 -4.61 18.09", "H -1.23 -2.31 19.09", "H -0.03 -1.67 17.98", "H 0.51 -3.86 20.07", "H 1.72 -3.20 18.96", "H 1.39 -0.91 19.97", "H 0.19 -1.57 21.08", "H 3.14 -2.43 20.95", "H 1.94 -3.10 22.06", "H 1.59 -0.81 23.06", "H 2.79 -0.15 21.96", "H 3.34 -2.33 24.06", "H 4.55 -1.66 22.96", "H 4.19 0.63 23.95", "H 2.97 -0.03 25.04", "H 5.92 -0.89 25.01", "H 4.69 -1.53 26.10", "H 5.55 1.42 25.94", "H 4.32 0.78 27.03", "H 6.06 -0.67 28.16", "H 7.30 -0.05 27.05", "H 6.52 1.05 28.22", "O -10.04 -2.12 8.51", "P -8.79 -2.67 9.26", "O -7.50 -2.63 8.44", "O -9.08 -4.16 9.74", "C -8.57 -1.67 10.73", "C -7.37 -2.06 11.60", "C -7.08 -1.00 12.67", "C -5.93 -1.37 13.60", "C -5.62 -0.28 14.61", "C -4.50 -0.64 15.59", "C -4.19 0.47 16.59", "C -3.08 0.10 17.58", "C -2.78 1.22 18.58", "C -1.67 0.85 19.57", "C -1.36 1.97 20.57", "C -0.26 1.61 21.56", "C 0.03 2.73 22.57", "C 1.14 2.38 23.56", "C 1.42 3.50 24.56", "C 2.52 3.17 25.58", "C 2.80 4.31 26.56", "C 3.90 3.99 27.56", "H -8.54 -4.86 9.23", "H -8.44 -0.64 10.35", "H -9.51 -1.68 11.31", "H -7.56 -3.04 12.07", "H -6.48 -2.19 10.95", "H -6.86 -0.05 12.16", "H -8.00 -0.83 13.27", "H -6.18 -2.31 14.13", "H -5.03 -1.60 13.00", "H -5.34 0.65 14.07", "H -6.54 -0.03 15.18", "H -4.78 -1.56 16.14", "H -3.58 -0.90 15.02", "H -5.11 0.73 17.15", "H -3.90 1.39 16.04", "H -2.16 -0.16 17.02", "H -3.37 -0.81 18.13", "H -3.70 1.48 19.14", "H -2.49 2.13 18.03", "H -1.96 -0.06 20.12", "H -0.75 0.59 19.01", "H -1.08 2.89 20.02", "H -2.29 2.23 21.13", "H 0.67 1.36 21.01", "H -0.54 0.69 22.11", "H -0.89 2.98 23.12", "H 0.32 3.65 22.02", "H 0.86 1.46 24.11", "H 2.07 2.13 23.02", "H 1.71 4.42 24.01", "H 0.49 3.76 25.10", "H 3.45 2.91 25.04", "H 2.23 2.26 26.14", "H 3.07 5.21 25.98", "H 1.86 4.56 27.09", "H 3.63 3.12 28.18", "H 4.85 3.75 27.05", "H 4.09 4.84 28.24"]}, "run_times": ["rev-vdW-DF2 relaxation of a molecule in VASP, with the learned potential PET-MAD-S choosing the steps, 3 runs (61 atoms): 573 to 789 s each on 32 vCPUs (AMD EPYC).", "single points of a molecule in VASP, in rev-vdW-DF2, optB88-vdW, BEEF-vdW (61 atoms): 480 s on 32 vCPUs (AMD EPYC).", "single points of a molecule in VASP, in r²SCAN+rVV10 (61 atoms): 666 s on 32 vCPUs (Intel Xeon).", "rev-vdW-DF2 relaxation of a molecule in VASP, with the learned potential PET-MAD-S choosing the steps (2 atoms): 160 s on 8 vCPUs (AMD EPYC).", "single points of a molecule in VASP, in rev-vdW-DF2, optB88-vdW, BEEF-vdW (2 atoms): 206 s on 8 vCPUs (AMD EPYC).", "single points of a molecule in VASP, in r²SCAN+rVV10 (2 atoms): 183 s on 8 vCPUs (AMD EPYC).", "search over packings with the learned potential PET-MAD-S and D3, 12 runs (48 to 148 atoms): 271 to 1,701 s each on 32 vCPUs (AMD EPYC, Intel Xeon).", "rev-vdW-DF2 relaxation in VASP, with the learned potential PET-MAD-S choosing the steps, 12 runs (76 to 148 atoms): 1,628 to 7,094 s each on 32 vCPUs (AMD EPYC, Intel Xeon).", "rev-vdW-DF2 relaxation in VASP, with the learned potential PET-MAD-S choosing the steps, 9 runs (16 to 28 atoms): 620 to 1,983 s each on 16 vCPUs (AMD EPYC).", "single points in VASP, in rev-vdW-DF2, optB88-vdW, BEEF-vdW, 5 runs (76 to 148 atoms): 1,808 to 4,507 s each on 32 vCPUs (AMD EPYC, Intel Xeon).", "single points in VASP, in rev-vdW-DF2, optB88-vdW, BEEF-vdW, 5 runs (16 to 28 atoms): 1,541 to 3,002 s each on 16 vCPUs (AMD EPYC, Intel Xeon).", "single points in VASP, in r²SCAN+rVV10, 6 runs (16 to 148 atoms): 1,252 to 6,362 s each on 32 vCPUs (AMD EPYC).", "single points in VASP, in rev-vdW-DF2, with spin, 3 runs (76 to 148 atoms): 941 to 1,802 s each on 32 vCPUs (AMD EPYC, Intel Xeon).", "search over packings with the learned potential PET-MAD-S and D3, 6 runs (28 to 76 atoms): 141 to 544 s each on 16 vCPUs (AMD EPYC, Intel Xeon)."]}